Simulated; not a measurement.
{"series": "Pairs of an interstitial O with a defect between the sites in α-Al2O3, at the charge +1", "what_changes": "the partner", "about": "These values are gathered from the members' own records, and the series may have further members that aren't given here. A pair of members is compared in the methods that have both. The methods disagree on it if two put it in opposite orders, each by more than any stated margin, and it's otherwise too close to tell if one is within that margin. Signs are counted likewise. A percentage is null where the mean size is within the margin. Agreement between methods doesn't show that they're right.", "quantities": [{"quantity": "the relaxation volume with the Fermi level tied to the conduction band's edge, in Å³", "methods_and_checks": ["Plane-wave PAW DFT, from supercells' stresses, with each method on its own lattice. Against measurements, and as a share of their mean size, HSE06 missed the volumes of 12 dopants in Si, Ge, GaAs and diamond by 20% on average, the pressure shifts of 16 levels in Si, Ge, GaAs and InP by 19%, and the traceless dipoles of 6 defects in Si and diamond by 26%, with every clear sign right. Most of those levels' shifts are largely the band's own. No other host was checked, and so no oxide or nitride."], "members": [{"member": "an interstitial H", "HSE06": 19.3, "DD-r²SCAN": 18.8, "r²SCAN": 19.2}, {"member": "an interstitial O", "HSE06": 28.4, "DD-r²SCAN": 27.7, "r²SCAN": 28.2}], "agreement": {"margin": 0.7, "all methods": {"on_each_member's_sign": {"agree": 2, "disagree": 0}, "on_each_pair's_order": {"agree": 1, "disagree": 0}}, "DD-r²SCAN against HSE06": {"on_each_member's_sign": {"agree": 2, "disagree": 0}, "on_each_pair's_order": {"agree": 1, "disagree": 0}, "mean_difference": -0.6, "mean_absolute_difference_as_percent_of_the_mean_size": 2.5, "mean_absolute_difference_in_changes_between_members_as_percent_of_their_mean_size": 2.2}, "r²SCAN against HSE06": {"on_each_member's_sign": {"agree": 2, "disagree": 0}, "on_each_pair's_order": {"agree": 1, "disagree": 0}, "mean_difference": -0.15, "mean_absolute_difference_as_percent_of_the_mean_size": 0.6, "mean_absolute_difference_in_changes_between_members_as_percent_of_their_mean_size": 1.1}}}]}